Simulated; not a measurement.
{"material": "Pnnm CrB₄(101) on Fm-3m BaSe(100)", "family": "metals on semiconductors and insulators", "design": {"substrate": "BaSe", "film": "CrB4", "fit": 1}, "method": "One abrupt interface between two stoichiometric slabs in vacuum, at 0 K, with the film strained to the substrate. Indices are on the axes of each space group's standard setting. Each crystal was relaxed beforehand in r²SCAN+rVV10 in VASP. The learned potential PET-MAD ranked its faces and endings, and with D3 chose the arrangement, and but for magnetic metals and some other magnets set the film's thinning and inner displacements and each slab's far face, which DFT holds as they are. r²SCAN+rVV10 in our DFT code (PAW, 480 eV, dipole correction) relaxed up to 6 Å on each side of the interface, and the same atoms of each slab alone, for up to three pairs of endings. The values are those of the pair with the highest work of separation less the cost of its two cuts, which is the potential's less what the bare slabs gain in DFT. Band edges are those of the unstrained bulk crystals in HSE06, plus any spin–orbit shift from r²SCAN in VASP, lined up by the atoms' potentials in each slab's middle, and followed to the interface along any field there.", "check_against_measurements": {"summary": "The barriers were compared with published measurements on 249 pairs, whatever face was measured and with a pair's two barriers related by its measured gap, and were 0.45 eV off for electrons and 0.53 for holes (root mean square), with the largest misses on wide gaps. Their differences between two substrates under one metal beat predicting none, though for electrons only narrowly without the gaps of over 5 eV, but those between two metals on one substrate didn't: they were 0.44 eV off against 0.38, though 70% of those measured at 0.2 eV or more had the right sign. The works were compared with those of 62 pairs, mostly from liquid drops on ceramics or glass and then raised by 28% (the median by which the solid metals' calculated surface energies exceed their liquids' measured surface tensions), and were 0.76 J/m² too high on average, most of all on nitrides, SiC and diamond, and their differences were worse than predicting none (1.04 against 0.54 J/m²). The dipole is unchecked. Where two metals' barriers were calculated to differ by 0.65 eV or more, the measured difference was typically a third of that, so a ranking of metals is the calculation's, and may not hold in real contacts. The 25 electron barriers that were calculated at 0.6 eV or less, with 1.5 eV or more for holes, were 0.5 eV too low on average. About a fifth of the library was added after this comparison: most of its magnets, ordered alloys and semimetals, every crystal of over 24 atoms, and those with Pr, Nd or a noble gas. Eleven electron barriers with those metals, seven of them Cr's, were then 0.77 eV off, or 0.43 without Cr on BN, which was 2.2 eV too low. Three more were stopped unfinished.", "properties": {"electron barrier": {"bar": "missed, with an error in a change of substrate of 0.63 eV, against a bar of 0.40 and 1.31 for predicting no change", "least_change_taken_as_resolved": "0.65 eV"}, "hole barrier": {"bar": "missed, with an error in a change of substrate of 0.80 eV, against a bar of 0.40 and 1.71 for predicting no change", "least_change_taken_as_resolved": "0.8 eV"}}, "failed": {"a barrier's change between two metals on one substrate": "an error of 0.44 eV, against a bar of 0.40 and 0.38 for predicting no change", "work of separation": "an error in a change of 1.04 J/m², against a bar of 0.45 and 0.54 for predicting no change"}}, "known_limit": "Against measurements of liquid metals on crystals with a gap, this method's works of separation did worse than predicting no change. They are those of ideal, clean faces, and can be many times the measured ones, above all on diamond, SiC and nitrides. Our DFT code often warns that a k-mesh, which is shifted off Γ, lacks the crystal's symmetry. For 107 bulk crystals with that warning, the HSE06 gaps were within 0.1 eV of VASP's. Its effect on the slabs is untested.", "warnings": ["Nothing tests how far the two crystals would react in time, or whether this interface could be grown. Other faces, endings or oxygen contents can give very different values."], "substrate": {"formula": "BaSe", "space_group": "Fm-3m", "lattice_lengths_A": [6.609, 6.609, 6.609], "face": "(100)", "cells_in_the_ending": 1, "outer_planes_before_relaxing": "BaSe, BaSe at 3.3 Å", "on_the_relaxed_bare_face": "each element's outermost atom lies at a depth of 0.0 Å for Se and 0.0 Å for Ba", "hse06_gap_eV": 2.67, "r2scan_rvv10_gap_without_spin_orbit_coupling_eV": 2.31, "spin_orbit_coupling_included": true, "bare_ionisation_energy_eV": 4.77, "bare_electron_affinity_eV": 2.1}, "film": {"formula": "CrB4", "space_group": "Pnnm", "lattice_lengths_A": [4.706, 5.452, 2.845], "face": "(101)", "cells_in_the_ending": 1, "outer_planes_before_relaxing": "B₄, Cr₂ at 0.5 Å, B₄ at 1.0 Å, B₄ at 2.5 Å", "on_the_relaxed_bare_face": "each element's outermost atom lies at a depth of 0.0 Å for B and 0.6 Å for Cr", "note": "The lattice lengths are the unstrained crystal's, and the bare levels the strained film's.", "bare_work_function_eV": 5.39}, "fit": "4 cells of CrB₄(101) on 5 of BaSe(100), with [10-1] along [01-3], in 109.2 Å² and 260 atoms; the film is strained by −4.2% and −5.0% in the plane and +1.8% along its normal", "values": {"electron_barrier_eV": 1.01, "hole_barrier_eV": 1.66, "work_of_separation_J_per_m2": 0.76, "shortest_distance_across_A": 2.15, "interface_dipole_eV": 2.28}, "standard_errors": {}, "definitions": {"electron_barrier_eV": "The substrate's conduction edge less the Fermi level.", "hole_barrier_eV": "The Fermi level less the substrate's valence edge.", "work_of_separation_J_per_m2": "The energy to part the interface into two relaxed slabs, with the film still strained.", "shortest_distance_across_A": "The shortest distance between an atom of the substrate and one of the film.", "interface_dipole_eV": "How far joining raises the film's levels against the substrate's, from where a common vacuum level puts them."}, "search": ["the learned potential PET-MAD, with D3's dispersion, relaxed 32 placings, and has a work of separation of 1.04 J/m² for this one", "BaSe ends, before relaxing and in one cell of its face, in BaSe, BaSe at 3.3 Å", "CrB₄ ends, before relaxing and in one cell of its face, in B₄, Cr₂ at 0.5 Å, B₄ at 1.0 Å, B₄ at 2.5 Å"], "other_endings": [], "bonding": "shortest distance across 2.15 Å (B–Se, the film's atom first); contacts within 1.17 times their covalent radii and 0.7 Å of both atoms' shortest: B–Se 1.8 per nm² at 2.15–2.16 Å, Cr–Se 1.8 per nm² at 2.74–2.76 Å, B–Ba 9.2 per nm² at 3.01–3.43 Å, Cr–Ba 3.7 per nm² at 3.57–3.65 Å", "structure": {"cell_A": [[4.673, 9.347, 0.0], [-9.347, 4.673, 0.0], [0.0, 0.0, 43.2]], "symbols": "Ba Se Ba Se Ba Se Ba Se Ba Se Ba Se Ba Se Ba Se Ba Se Ba Se Ba Se Ba Se Ba Se Ba Se Ba Se Ba Se Ba Se Ba Se Ba Se Ba Se Ba Se Ba Se Ba Se Ba Se Ba Se Ba Se Ba Se Ba Se Ba Se Ba Se B B B B Cr Cr B B B B B B B B Cr Cr B B B B B B B B Cr Cr B B B B B B B B Cr Cr B B B B B B B B Cr Cr B B B B B B B B Cr Cr B B B B B B B B Cr Cr B B B B B B B B Cr Cr B B B B B B B B Cr Cr B B B B B B B B Cr Cr B B B B B B B B Cr Cr B B B B B B B B Cr Cr B B B B B B B B Cr Cr B B B B B B B B Cr Cr B B B B B B B B Cr Cr B B B B B B B B Cr Cr B B B B B B B B Cr Cr B B B B B B B B Cr Cr B B B B B B B B Cr Cr B B B B B B B B Cr Cr B B B B", "substrate_atoms": 60, "positions_from_the_learned_potential_A": [[-2.33, 7.01, 6.53], [-4.67, 4.68, 6.5], [-4.67, 4.68, 9.76], [-2.34, 7.02, 9.76], [-2.34, 7.01, 13.08], [-4.67, 4.67, 13.08], [-4.67, 4.67, 16.38], [-2.34, 7.01, 16.38], [-2.35, 7.0, 19.66], [-4.67, 4.67, 19.73], [-4.7, 4.68, 23.26], [-2.43, 6.96, 22.8], [-2.33, 11.69, 6.53], [-4.67, 9.35, 6.5], [-4.67, 9.35, 9.76], [-2.34, 11.69, 9.76], [-2.34, 11.68, 13.08], [-4.67, 9.35, 13.08], [-4.67, 9.35, 16.38], [-2.34, 11.68, 16.38], [-2.35, 11.7, 19.64], [-4.7, 9.32, 19.68], [-4.52, 9.48, 23.11], [-2.23, 11.7, 22.75], [-7.01, 7.01, 6.53], [0.0, 0.01, 6.5], [-9.34, 4.68, 9.76], [-7.01, 7.02, 9.76], [-7.01, 7.01, 13.08], [0.0, 0.0, 13.08], [0.0, 0.0, 16.38], [-7.01, 7.01, 16.38], [-6.99, 7.0, 19.67], [-0.0, 0.08, 19.76], [-4.7, 13.78, 23.32], [-6.98, 7.2, 23.74], [2.34, 7.01, 6.53], [0.0, 4.68, 6.5], [0.0, 4.68, 9.76], [2.34, 7.02, 9.76], [2.34, 7.01, 13.08], [-0.0, 4.67, 13.08], [-0.0, 4.67, 16.38], [2.34, 7.01, 16.38], [2.35, 7.02, 19.64], [0.0, 4.6, 19.72], [0.04, 4.84, 23.09], [2.33, 7.02, 22.76], [-2.33, 2.34, 6.53], [0.0, 9.35, 6.5], [0.0, 9.35, 9.76], [-2.34, 2.34, 9.76], [-2.34, 2.34, 13.08], [-0.0, 9.35, 13.08], [-0.0, 9.35, 16.38], [-2.34, 2.34, 16.38], [-2.36, 2.33, 19.67], [0.02, 9.37, 19.65], [-0.12, 9.21, 23.0], [-2.37, 2.22, 23.74], [-2.64, 9.69, 36.7], [-3.13, 7.01, 36.69], [-3.94, 10.63, 36.47], [-6.27, 8.88, 36.47], [-7.74, 7.42, 36.11], [-4.22, 8.58, 36.11], [-4.52, 6.48, 35.89], [-2.23, 8.26, 35.89], [-5.85, 7.45, 35.68], [-5.33, 10.11, 35.68], [-3.22, 8.46, 34.34], [-3.77, 5.81, 34.34], [-4.56, 9.44, 34.13], [-6.85, 7.67, 34.13], [-6.01, 10.86, 33.72], [-4.85, 7.35, 33.72], [-2.8, 9.93, 33.34], [-2.85, 7.03, 33.34], [-4.14, 10.9, 33.15], [-5.94, 8.88, 33.15], [-3.85, 7.21, 31.87], [-2.05, 9.24, 31.87], [-5.19, 8.19, 31.66], [-5.14, 11.09, 31.67], [-6.65, 9.59, 31.27], [-5.48, 6.09, 31.27], [-3.43, 8.66, 30.88], [-3.48, 5.76, 30.88], [-4.77, 9.64, 30.67], [-6.56, 7.61, 30.67], [-4.48, 5.96, 29.41], [-2.68, 7.97, 29.41], [-5.83, 6.92, 29.2], [-5.77, 9.82, 29.2], [-7.28, 8.33, 28.84], [-3.77, 9.5, 28.84], [-4.06, 7.41, 28.43], [-1.76, 9.18, 28.42], [-5.4, 8.38, 28.21], [-4.85, 11.04, 28.2], [-2.77, 9.38, 26.89], [-3.31, 6.72, 26.9], [-4.1, 10.35, 26.66], [-6.4, 8.54, 26.7], [-7.92, 7.1, 26.29], [-4.4, 8.26, 26.44], [-4.7, 6.2, 26.08], [-2.36, 7.95, 26.08], [-5.97, 7.17, 25.62], [-5.51, 9.79, 25.89], [-4.98, 5.01, 36.7], [-0.79, 11.68, 36.69], [-6.27, 5.96, 36.47], [-3.93, 13.55, 36.47], [-5.41, 12.09, 36.11], [-6.56, 3.9, 36.11], [-2.18, 11.16, 35.89], [-4.57, 3.59, 35.89], [-3.51, 12.12, 35.68], [-7.67, 5.44, 35.68], [-5.56, 3.78, 34.34], [-1.43, 10.49, 34.34], [-6.9, 4.77, 34.13], [-4.51, 12.34, 34.13], [-8.35, 6.18, 33.72], [-2.51, 12.03, 33.72], [-5.13, 5.25, 33.34], [-0.51, 11.7, 33.34], [-6.47, 6.23, 33.15], [-8.27, 4.21, 33.15], [-1.51, 11.88, 31.87], [-4.39, 4.56, 31.87], [-2.85, 12.86, 31.66], [-7.48, 6.42, 31.67], [-8.98, 4.92, 31.27], [-3.14, 10.76, 31.27], [-5.77, 3.99, 30.88], [-1.14, 10.44, 30.88], [-7.11, 4.97, 30.67], [-4.23, 12.29, 30.67], [-2.14, 10.63, 29.4], [-5.02, 3.3, 29.4], [-3.48, 11.6, 29.2], [-8.11, 5.16, 29.18], [-4.94, 13.0, 28.83], [-6.11, 4.83, 28.83], [-1.72, 12.08, 28.41], [-4.11, 4.5, 28.43], [-3.06, 13.06, 28.19], [-7.19, 6.38, 28.16], [-5.11, 4.71, 26.91], [-0.95, 11.4, 26.87], [-6.43, 5.71, 26.64], [-4.07, 13.24, 26.68], [-5.56, 11.75, 26.39], [-6.73, 3.59, 26.39], [-2.34, 10.87, 26.07], [-4.67, 3.28, 26.08], [-3.65, 11.82, 25.84], [-7.84, 5.13, 25.89], [2.03, 7.35, 36.7], [1.55, 4.67, 36.69], [0.74, 8.3, 36.47], [-1.6, 6.54, 36.47], [-3.07, 5.08, 36.11], [0.45, 6.24, 36.11], [0.15, 4.14, 35.89], [2.44, 5.92, 35.89], [-1.18, 5.11, 35.68], [-0.66, 7.78, 35.68], [1.45, 6.12, 34.34], [0.91, 3.48, 34.34], [0.12, 7.11, 34.13], [-2.18, 5.33, 34.13], [-1.34, 8.52, 33.72], [-0.17, 5.02, 33.72], [1.88, 7.59, 33.34], [1.83, 4.69, 33.34], [0.54, 8.56, 33.15], [-1.26, 6.54, 33.15], [0.82, 4.87, 31.87], [2.62, 6.9, 31.87], [-0.51, 5.85, 31.66], [-0.47, 8.75, 31.67], [-1.97, 7.26, 31.27], [-0.81, 3.75, 31.27], [1.24, 6.32, 30.88], [1.2, 3.43, 30.88], [-0.1, 7.3, 30.67], [-1.89, 5.28, 30.67], [0.2, 3.61, 29.4], [1.99, 5.63, 29.4], [-1.15, 4.58, 29.21], [-1.1, 7.49, 29.21], [-2.6, 5.99, 28.84], [0.9, 7.16, 28.84], [0.61, 5.06, 28.43], [2.91, 6.84, 28.42], [-0.72, 6.05, 28.22], [-0.17, 8.7, 28.21], [1.91, 7.03, 26.89], [1.37, 4.37, 26.91], [0.58, 8.01, 26.68], [-1.73, 6.24, 26.68], [-3.22, 4.76, 26.44], [0.27, 5.91, 26.43], [-0.04, 3.86, 26.08], [2.3, 5.6, 26.07], [-1.33, 4.81, 25.86], [-0.81, 7.48, 25.86], [-0.31, 2.68, 36.7], [3.88, 9.34, 36.69], [-1.6, 3.62, 36.47], [0.74, 11.21, 36.47], [-0.73, 9.75, 36.11], [-1.89, 1.56, 36.11], [2.49, 8.82, 35.89], [0.11, 1.25, 35.89], [1.16, 9.79, 35.68], [-2.99, 3.1, 35.68], [-0.88, 1.45, 34.34], [3.24, 8.15, 34.34], [-2.22, 2.43, 34.13], [0.16, 10.01, 34.13], [-3.68, 3.85, 33.72], [2.16, 9.69, 33.72], [-0.46, 2.92, 33.34], [4.16, 9.37, 33.34], [-1.8, 3.89, 33.15], [-3.6, 1.87, 33.15], [3.16, 9.55, 31.87], [0.28, 2.23, 31.87], [1.82, 10.53, 31.66], [-2.81, 4.08, 31.67], [-4.31, 2.58, 31.27], [1.53, 8.42, 31.27], [-1.1, 1.65, 30.88], [3.53, 8.1, 30.88], [-2.43, 2.63, 30.67], [0.45, 9.95, 30.67], [2.53, 8.29, 29.4], [-0.35, 0.97, 29.4], [1.2, 9.27, 29.18], [-3.43, 2.81, 29.2], [-0.26, 10.67, 28.82], [-1.43, 2.49, 28.83], [2.94, 9.75, 28.41], [0.57, 2.17, 28.41], [1.62, 10.74, 28.15], [-2.52, 4.02, 28.21], [-0.43, 2.37, 26.91], [3.69, 9.06, 26.9], [-1.78, 3.33, 26.71], [0.64, 10.94, 26.62], [-0.88, 9.42, 26.42], [-2.04, 1.24, 26.27], [2.31, 8.51, 26.06], [-0.03, 0.93, 26.09], [1.01, 9.47, 25.87], [-3.12, 2.87, 25.61]], "relaxed_positions_A": [[-2.33, 7.01, 6.53], [-4.67, 4.68, 6.5], [-4.67, 4.68, 9.76], [-2.34, 7.02, 9.76], [-2.34, 7.01, 13.08], [-4.67, 4.67, 13.08], [-4.67, 4.67, 16.38], [-2.34, 7.01, 16.38], [-2.35, 7.02, 19.65], [-4.67, 4.68, 19.73], [-4.72, 4.72, 23.22], [-2.44, 6.97, 22.77], [-2.33, 11.69, 6.53], [-4.67, 9.35, 6.5], [-4.67, 9.35, 9.76], [-2.34, 11.69, 9.76], [-2.34, 11.68, 13.08], [-4.67, 9.35, 13.08], [-4.67, 9.35, 16.38], [-2.34, 11.68, 16.38], [-2.35, 11.71, 19.63], [-4.71, 9.33, 19.68], [-4.54, 9.5, 23.04], [-2.2, 11.73, 22.72], [-7.01, 7.01, 6.53], [0.0, 0.01, 6.5], [-9.34, 4.68, 9.76], [-7.01, 7.02, 9.76], [-7.01, 7.01, 13.08], [0.0, 0.0, 13.08], [0.0, 0.0, 16.38], [-7.01, 7.01, 16.38], [-6.99, 7.01, 19.67], [-0.01, 0.09, 19.8], [-4.7, 13.77, 23.29], [-7.02, 7.22, 23.76], [2.34, 7.01, 6.53], [0.0, 4.68, 6.5], [0.0, 4.68, 9.76], [2.34, 7.02, 9.76], [2.34, 7.01, 13.08], [0.0, 4.67, 13.08], [0.0, 4.67, 16.38], [2.34, 7.01, 16.38], [2.35, 7.03, 19.65], [-0.0, 4.61, 19.71], [0.01, 4.86, 23.0], [2.29, 7.04, 22.76], [-2.33, 2.34, 6.53], [0.0, 9.35, 6.5], [0.0, 9.35, 9.76], [-2.34, 2.34, 9.76], [-2.34, 2.34, 13.08], [0.0, 9.35, 13.08], [0.0, 9.35, 16.38], [-2.34, 2.34, 16.38], [-2.37, 2.34, 19.68], [0.02, 9.38, 19.64], [-0.11, 9.24, 22.97], [-2.32, 2.21, 23.75], [-2.64, 9.68, 36.72], [-3.12, 7.0, 36.71], [-3.93, 10.63, 36.49], [-6.26, 8.87, 36.49], [-7.74, 7.41, 36.12], [-4.22, 8.57, 36.13], [-4.51, 6.48, 35.91], [-2.22, 8.26, 35.91], [-5.84, 7.45, 35.69], [-5.32, 10.11, 35.69], [-3.21, 8.45, 34.36], [-3.76, 5.81, 34.36], [-4.55, 9.44, 34.15], [-6.84, 7.67, 34.15], [-6.01, 10.85, 33.74], [-4.84, 7.35, 33.74], [-2.79, 9.92, 33.36], [-2.84, 7.03, 33.36], [-4.13, 10.9, 33.17], [-5.93, 8.88, 33.16], [-3.84, 7.21, 31.89], [-2.05, 9.23, 31.89], [-5.18, 8.19, 31.68], [-5.14, 11.09, 31.68], [-6.64, 9.59, 31.29], [-5.47, 6.08, 31.29], [-3.43, 8.66, 30.9], [-3.47, 5.76, 30.9], [-4.76, 9.64, 30.69], [-6.56, 7.61, 30.69], [-4.47, 5.94, 29.42], [-2.68, 7.97, 29.42], [-5.8, 6.92, 29.22], [-5.77, 9.83, 29.22], [-7.27, 8.32, 28.84], [-3.77, 9.5, 28.86], [-4.06, 7.4, 28.45], [-1.75, 9.17, 28.45], [-5.4, 8.38, 28.23], [-4.84, 11.03, 28.23], [-2.77, 9.37, 26.89], [-3.3, 6.71, 26.91], [-4.09, 10.33, 26.69], [-6.39, 8.54, 26.71], [-7.9, 7.08, 26.35], [-4.39, 8.24, 26.47], [-4.7, 6.21, 26.11], [-2.32, 7.93, 26.12], [-5.97, 7.17, 25.65], [-5.49, 9.79, 25.88], [-4.97, 5.01, 36.72], [-0.78, 11.68, 36.71], [-6.27, 5.96, 36.49], [-3.93, 13.55, 36.49], [-5.4, 12.09, 36.12], [-6.55, 3.9, 36.13], [-2.18, 11.15, 35.91], [-4.56, 3.58, 35.91], [-3.51, 12.12, 35.69], [-7.66, 5.44, 35.69], [-5.55, 3.78, 34.36], [-1.42, 10.48, 34.36], [-6.89, 4.77, 34.15], [-4.51, 12.34, 34.15], [-8.34, 6.18, 33.74], [-2.5, 12.02, 33.74], [-5.13, 5.25, 33.36], [-0.5, 11.7, 33.36], [-6.47, 6.22, 33.17], [-8.27, 4.2, 33.16], [-1.51, 11.88, 31.89], [-4.38, 4.56, 31.89], [-2.84, 12.86, 31.68], [-7.47, 6.41, 31.68], [-8.98, 4.92, 31.29], [-3.14, 10.76, 31.29], [-5.76, 3.98, 30.9], [-1.13, 10.43, 30.9], [-7.1, 4.96, 30.69], [-4.22, 12.28, 30.69], [-2.13, 10.61, 29.41], [-5.02, 3.29, 29.41], [-3.46, 11.6, 29.22], [-8.11, 5.16, 29.21], [-4.93, 13.0, 28.85], [-6.11, 4.83, 28.84], [-1.72, 12.07, 28.44], [-4.1, 4.5, 28.45], [-3.06, 13.06, 28.24], [-7.17, 6.36, 28.2], [-5.11, 4.7, 26.9], [-0.94, 11.39, 26.87], [-6.42, 5.68, 26.65], [-4.06, 13.22, 26.71], [-5.56, 11.73, 26.45], [-6.74, 3.57, 26.43], [-2.37, 10.87, 26.11], [-4.65, 3.27, 26.1], [-3.67, 11.81, 25.82], [-7.81, 5.11, 25.87], [2.04, 7.35, 36.72], [1.55, 4.67, 36.71], [0.74, 8.29, 36.49], [-1.59, 6.54, 36.49], [-3.06, 5.08, 36.12], [0.46, 6.24, 36.13], [0.16, 4.14, 35.91], [2.45, 5.92, 35.91], [-1.17, 5.11, 35.69], [-0.65, 7.77, 35.69], [1.46, 6.12, 34.36], [0.91, 3.47, 34.36], [0.12, 7.1, 34.15], [-2.17, 5.33, 34.15], [-1.33, 8.52, 33.74], [-0.17, 5.01, 33.74], [1.88, 7.59, 33.36], [1.83, 4.69, 33.36], [0.54, 8.56, 33.17], [-1.26, 6.54, 33.16], [0.83, 4.87, 31.89], [2.63, 6.9, 31.89], [-0.51, 5.85, 31.68], [-0.46, 8.75, 31.68], [-1.97, 7.25, 31.29], [-0.8, 3.75, 31.29], [1.25, 6.32, 30.9], [1.2, 3.42, 30.9], [-0.09, 7.3, 30.69], [-1.88, 5.27, 30.69], [0.2, 3.6, 29.41], [1.99, 5.62, 29.42], [-1.13, 4.59, 29.23], [-1.1, 7.5, 29.22], [-2.6, 5.99, 28.86], [0.91, 7.16, 28.86], [0.6, 5.06, 28.45], [2.91, 6.82, 28.45], [-0.73, 6.06, 28.24], [-0.16, 8.7, 28.24], [1.9, 7.01, 26.89], [1.37, 4.37, 26.9], [0.58, 7.98, 26.7], [-1.73, 6.24, 26.69], [-3.23, 4.75, 26.47], [0.26, 5.89, 26.47], [-0.07, 3.87, 26.13], [2.33, 5.58, 26.09], [-1.34, 4.81, 25.86], [-0.79, 7.47, 25.83], [-0.3, 2.67, 36.72], [3.89, 9.34, 36.71], [-1.59, 3.62, 36.49], [0.75, 11.21, 36.49], [-0.73, 9.75, 36.12], [-1.88, 1.56, 36.13], [2.5, 8.82, 35.91], [0.11, 1.25, 35.91], [1.17, 9.78, 35.69], [-2.99, 3.1, 35.69], [-0.88, 1.44, 34.36], [3.25, 8.15, 34.36], [-2.21, 2.43, 34.15], [0.17, 10.0, 34.15], [-3.67, 3.84, 33.74], [2.17, 9.69, 33.74], [-0.45, 2.91, 33.36], [4.17, 9.36, 33.36], [-1.79, 3.89, 33.17], [-3.59, 1.87, 33.16], [3.17, 9.54, 31.89], [0.29, 2.22, 31.89], [1.83, 10.52, 31.68], [-2.8, 4.08, 31.68], [-4.3, 2.58, 31.29], [1.54, 8.42, 31.29], [-1.09, 1.65, 30.9], [3.54, 8.1, 30.9], [-2.43, 2.63, 30.69], [0.45, 9.95, 30.69], [2.54, 8.27, 29.41], [-0.35, 0.96, 29.4], [1.22, 9.27, 29.2], [-3.43, 2.82, 29.22], [-0.25, 10.67, 28.84], [-1.43, 2.48, 28.84], [2.95, 9.73, 28.43], [0.58, 2.16, 28.44], [1.62, 10.73, 28.19], [-2.5, 4.02, 28.24], [-0.43, 2.37, 26.9], [3.71, 9.04, 26.89], [-1.78, 3.33, 26.73], [0.63, 10.94, 26.63], [-0.88, 9.4, 26.46], [-2.04, 1.24, 26.32], [2.3, 8.5, 26.08], [0.01, 0.91, 26.15], [1.01, 9.46, 25.88], [-3.11, 2.85, 25.64]], "largest_force_eV_per_A": 0.015}, "run_times": ["structure search with the learned potential PET-MAD and D3 (260 atoms): 483 s on 16 vCPUs (Intel Xeon).", "r²SCAN+rVV10 potentials and edges of a bulk crystal in our DFT code (2 atoms): 7 s on 16 vCPUs (Intel Xeon).", "HSE06 band edges of a bulk crystal in our DFT code (2 atoms): 6 s on 16 vCPUs (AMD EPYC).", "r²SCAN+rVV10 relaxation of a slab in our DFT code, 3 runs (60 to 260 atoms): 43 to 1,093 s each on 16 vCPUs (AMD EPYC).", "r²SCAN+rVV10 single point of a slab in our DFT code (260 atoms): 573 s on 60 vCPUs (Intel Xeon).", "r²SCAN+rVV10 single point of a slab in our DFT code, 2 runs (60 to 200 atoms): 106 to 150 s each on 16 vCPUs (AMD EPYC, Intel Xeon)."]}